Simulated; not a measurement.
{"formula": "Ag6SiO4(SeO4)", "space_group": "I4_1/amd", "property": "plasma frequency and Fermi velocity", "method": {"name": "r²SCAN", "program": "The DFT code and BoltzTraP2 26.3.1", "known_error": "In our tests on 28 metals, its plasma frequencies missed the measured ones by 13% in the median and were mostly too high, most of all in the magnets Fe and FeSn, at 1.7 and 2.6 times the measured."}, "notes": ["The remaining notes are on the crystal's structure and ground state.", "r²SCAN puts Cu's and Ag's filled d levels too high, so such a compound's gap is typically 0.8 to 1.5 eV too narrow, and can close."], "caution": "Some of these results are doubtful; see the notes after them.", "values": {"plasma_frequency_eV": null, "rms_fermi_velocity_1e5_m_per_s": null, "resistivity_times_mean_free_path_1e-16_ohm_m2": null}, "structure": {"origin_choice": 2, "cell": {"a": 7.024, "c": 18.122}, "sites": [["Ag", "8e", 0, 0.25, 0.111], ["Ag", "16f", 0.2022, 0, 0], ["Si", "4a", 0, 0.75, 0.125], ["Se", "4b", 0, 0.25, 0.375], ["O", "16h", 0, 0.057, 0.4268], ["O", "16h", 0, 0.0577, 0.8231]], "relaxed_in": "r²SCAN", "starting_structure": "a guess, made by putting other elements into another crystal's structure, and relaxing or resizing it with learned potentials"}, "ground_state": {"method": "r²SCAN", "program": "dft", "energy_above_hull_meV_per_atom": 0, "magnetic_order": "none"}, "notes_on_the_results": {"notes": ["BoltzTraP2 interpolated the bands from 148 irreducible k-points. The sums over the Fermi surface are at 300 K, without spin–orbit coupling. The plasma frequency is Drude's, unscreened. All electrons are taken to have one mean free path λ, which isn't calculated. Correlations that make electrons heavier are left out. The figures below failed a check, so they are only a guide, and aren't given as values.", "The plasma frequency is 0.22 eV in the ab plane and 0.22 along c, with a root mean square of 0.22. The root-mean-square velocity is 1.41 × 10⁵ m/s.", "The resistivity times λ is 1500 × 10⁻¹⁶ Ω m² in the ab plane and 1600 along c, with a harmonic mean of 1500. A product of over 999 isn't given as a value, since it is only rough, and the k-mesh's noise can make it far too low.", "With under 0.02 states per eV and atom at the Fermi level the sums are unsure, since the k-meshes may miss or misjudge such small pockets of carriers. The valence and conduction bands overlap by next to nothing, if at all, so the number of carriers depends strongly on the temperature."]}, "run_times": {"this_property": ["r²SCAN single point with band energies, 5 runs (32 atoms, 147 k-points): from 16 s (bands at 27 k-points) to 83 s (bands at 320 k-points) on 16 vCPUs (AMD EPYC), summing to 3.8 min.", "BoltzTraP2, band interpolation and Boltzmann transport, 3 runs (32 atoms, 3 bands): from 2 s (27 irreducible k-points) to 2 s (148 irreducible k-points) on 4 vCPUs (AMD EPYC), summing to 6 s.", "Together these used 60 vCPU-minutes."]}}